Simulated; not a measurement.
{"material": "Pca2₁ HfO₂(100) on Fm-3m BaTe(100)", "family": "junctions of semiconductors and insulators", "design": {"substrate": "BaTe", "film": "HfO2 Pca2_1", "fit": 1}, "method": "One abrupt interface between two stoichiometric slabs in vacuum, at 0 K, with the film strained to the substrate. Indices are on the axes of each space group's standard setting. Each crystal was relaxed beforehand in r²SCAN+rVV10 in VASP. The learned potential PET-MAD ranked its faces and endings, and with D3 chose the arrangement, and but for magnetic metals and some other magnets set the film's thinning and inner displacements and each slab's far face, which DFT holds as they are. r²SCAN+rVV10 in our DFT code (PAW, 480 eV, dipole correction) relaxed up to 6 Å on each side of the interface, and the same atoms of each slab alone, for up to three pairs of endings. The values are those of the pair with the highest work of separation less the cost of its two cuts, which is the potential's less what the bare slabs gain in DFT. Band edges are those of the unstrained bulk crystals in HSE06, plus any spin–orbit shift from r²SCAN in VASP, lined up by the atoms' potentials in each slab's middle, and followed to the interface along any field there.", "check_against_measurements": {"summary": "The valence offsets were compared with published measurements on 103 pairs, whatever face was measured, and the conduction offsets on 40, many of them derived from measured gaps. They were 0.91 and 0.93 eV off (root mean square). Half of the valence offsets were within 0.38 eV, but 19 missed by over 1 eV, and the worst by 3.9 eV. Sorted afterwards, those with a face that is said to be made neutral by a partly filled plane, or with a warning of a field, did no better than predicting no change, and those with a gap of over 6 eV were about 1.2 eV off. The work and the dipole are unchecked. About a fifth of the library was added after this comparison: most of its magnets, ordered alloys and semimetals, every crystal of over 24 atoms, and those with Pr, Nd or a noble gas.", "properties": {"valence offset": {"bar": "missed, with a mean error in a change of 0.92 eV, against a bar of 0.35 and 1.76 for predicting no change", "least_change_taken_as_resolved": "0.95 eV"}, "conduction offset": {"bar": "missed, with a mean error in a change of 0.70 eV, against a bar of 0.35 and 1.42 for predicting no change", "least_change_taken_as_resolved": "0.95 eV"}}}, "known_limit": "Our DFT code often warns that a k-mesh, which is shifted off Γ, lacks the crystal's symmetry. For 107 bulk crystals with that warning, the HSE06 gaps were within 0.1 eV of VASP's. Its effect on the slabs is untested.", "warnings": ["Nothing tests how far the two crystals would react in time, or whether this interface could be grown. Other faces, endings or oxygen contents can give very different values."], "caution": "Some of these results are doubtful; see the notes after them.", "substrate": {"formula": "BaTe", "space_group": "Fm-3m", "lattice_lengths_A": [7.02, 7.02, 7.02], "face": "(100)", "cells_in_the_ending": 1, "outer_planes_before_relaxing": "BaTe, BaTe at 3.5 Å", "on_the_relaxed_bare_face": "each element's outermost atom lies at a depth of 0.0 Å for Te and 0.1 Å for Ba", "hse06_gap_eV": 2.04, "r2scan_rvv10_gap_without_spin_orbit_coupling_eV": 1.92, "spin_orbit_coupling_included": true, "bare_ionisation_energy_eV": 4.57, "bare_electron_affinity_eV": 2.53}, "film": {"formula": "HfO2", "space_group": "Pca2_1", "lattice_lengths_A": [5.223, 5.015, 5.037], "face": "(100)", "cells_in_the_ending": 1, "outer_planes_before_relaxing": "O, O at 0.5 Å, Hf at 1.1 Å, Hf at 1.4 Å (the cut goes through a plane of O₂, and leaves it partly filled, with O)", "on_the_relaxed_bare_face": "each element's outermost atom lies at a depth of 0.0 Å for O and 0.9 Å for Hf", "note": "The lattice lengths are the unstrained crystal's, and the bare levels the strained film's.", "hse06_gap_eV": 6.04, "r2scan_rvv10_gap_without_spin_orbit_coupling_eV": 4.95, "spin_orbit_coupling_included": true, "bare_ionisation_energy_eV": 8.79, "bare_electron_affinity_eV": 2.75}, "fit": "1 cell of HfO₂(100) on 1 of BaTe(100), with [001] along [011], in 24.6 Å² and 54 atoms; the film is strained by −1.0% and −1.5% in the plane and +1.1% along its normal", "values": {"valence_offset_eV": -3.18, "conduction_offset_eV": 0.82, "work_of_separation_J_per_m2": 0.85, "shortest_distance_across_A": 2.81, "interface_dipole_eV": 1.04, "alignment": "straddling (type I), with the lower conduction edge in BaTe and the higher valence edge in BaTe"}, "standard_errors": {}, "definitions": {"valence_offset_eV": "The film's valence edge less the substrate's.", "conduction_offset_eV": "The film's conduction edge less the substrate's.", "work_of_separation_J_per_m2": "The energy to part the interface into two relaxed slabs, with the film still strained.", "shortest_distance_across_A": "The shortest distance between an atom of the substrate and one of the film.", "interface_dipole_eV": "How far joining raises the film's levels against the substrate's, from where a common vacuum level puts them."}, "search": ["the learned potential PET-MAD, with D3's dispersion, relaxed 32 placings, and has a work of separation of 0.94 J/m² for this one", "BaTe ends, before relaxing and in one cell of its face, in BaTe, BaTe at 3.5 Å", "HfO₂ ends, before relaxing and in one cell of its face, in O, O at 0.5 Å, Hf at 1.1 Å, Hf at 1.4 Å (the cut goes through a plane of O₂, and leaves it partly filled, with O)"], "other_endings": [], "bonding": "shortest distance across 2.81 Å (O–Ba, the film's atom first); contacts within 1.17 times their covalent radii and 0.7 Å of both atoms' shortest: O–Ba 8.1 per nm² at 2.81–2.88 Å, Hf–Te 4.1 per nm² at 3.06 Å", "structure": {"cell_A": [[4.964, 0.0, 0.0], [0.0, 4.964, 0.0], [0.0, 0.0, 51.2]], "symbols": "Ba Te Ba Te Ba Te Ba Te Ba Te Ba Te O O Hf Hf O O O O Hf Hf O O O O Hf Hf O O O O Hf Hf O O O O Hf Hf O O O O Hf Hf O O O O Hf Hf O O", "substrate_atoms": 12, "positions_from_the_learned_potential_A": [[2.49, 2.49, 6.65], [0.0, 0.0, 6.57], [0.01, 0.01, 10.06], [2.49, 2.49, 10.08], [2.48, 2.48, 13.58], [0.0, 0.0, 13.58], [0.0, 0.0, 17.09], [2.48, 2.48, 17.09], [2.48, 2.49, 20.6], [4.96, 0.01, 20.56], [4.96, 0.01, 24.17], [2.47, 2.49, 23.99], [1.28, 1.28, 44.63], [3.57, 3.82, 44.44], [0.01, 0.09, 43.68], [2.43, 2.49, 43.49], [0.88, 3.54, 42.8], [3.74, 1.19, 42.53], [1.26, 1.17, 42.01], [3.29, 3.52, 41.66], [0.01, 2.47, 41.06], [2.47, 0.13, 40.73], [0.73, 4.11, 40.16], [3.74, 1.49, 39.72], [1.25, 1.5, 39.43], [3.16, 4.14, 38.93], [0.01, 0.15, 38.41], [2.49, 2.45, 38.06], [0.68, 3.41, 37.55], [3.74, 1.08, 37.0], [1.26, 1.08, 36.84], [3.17, 3.41, 36.29], [0.01, 2.45, 35.78], [2.5, 0.15, 35.42], [0.68, 4.14, 34.9], [3.74, 1.5, 34.36], [1.26, 1.5, 34.2], [3.16, 4.14, 33.65], [0.01, 0.15, 33.13], [2.49, 2.45, 32.78], [0.68, 3.41, 32.27], [3.74, 1.11, 31.78], [1.28, 1.11, 31.39], [3.2, 3.45, 31.0], [4.94, 2.49, 30.51], [2.53, 0.12, 30.06], [0.86, 3.97, 29.49], [4.01, 1.23, 29.25], [1.57, 1.31, 28.37], [3.35, 3.84, 28.24], [0.03, 0.03, 27.8], [2.52, 2.49, 27.07], [1.02, 3.8, 26.56], [4.02, 1.2, 26.5]], "relaxed_positions_A": [[2.49, 2.49, 6.65], [0.0, 0.0, 6.57], [0.01, 0.01, 10.06], [2.49, 2.49, 10.08], [2.48, 2.48, 13.58], [0.0, 0.0, 13.58], [0.0, 0.0, 17.09], [2.48, 2.48, 17.09], [2.48, 2.49, 20.57], [4.96, 0.01, 20.61], [4.95, 0.01, 24.17], [2.47, 2.49, 24.01], [1.3, 1.27, 44.64], [3.59, 3.82, 44.46], [0.03, 0.09, 43.7], [2.46, 2.49, 43.5], [0.9, 3.54, 42.81], [3.77, 1.18, 42.54], [1.28, 1.16, 42.03], [3.31, 3.52, 41.68], [0.03, 2.47, 41.08], [2.49, 0.13, 40.75], [0.75, 4.11, 40.18], [3.76, 1.48, 39.74], [1.28, 1.49, 39.45], [3.18, 4.14, 38.95], [0.04, 0.14, 38.43], [2.52, 2.44, 38.08], [0.71, 3.41, 37.56], [3.76, 1.08, 37.02], [1.28, 1.08, 36.85], [3.19, 3.41, 36.31], [0.04, 2.44, 35.79], [2.52, 0.14, 35.44], [0.7, 4.14, 34.92], [3.77, 1.5, 34.38], [1.28, 1.5, 34.21], [3.18, 4.14, 33.67], [0.04, 0.14, 33.15], [2.52, 2.44, 32.8], [0.71, 3.41, 32.28], [3.76, 1.11, 31.82], [1.3, 1.1, 31.42], [3.22, 3.44, 31.02], [4.95, 2.47, 30.51], [2.53, 0.09, 30.06], [0.85, 3.98, 29.53], [4.0, 1.22, 29.28], [1.56, 1.32, 28.39], [3.34, 3.83, 28.26], [0.02, 0.03, 27.81], [2.51, 2.49, 27.07], [1.0, 3.79, 26.6], [4.02, 1.2, 26.53]], "largest_force_eV_per_A": 0.059}, "notes_on_the_results": {"warnings": ["HfO₂'s bare levels, and so the dipole, are those of its partly filled plane, and may be far from a real surface's. So may the line-up, where the crystals hardly bond."]}, "run_times": ["structure search with the learned potential PET-MAD and D3 (54 atoms): 128 s on 16 vCPUs (AMD EPYC).", "r²SCAN+rVV10 potentials and edges of a bulk crystal in our DFT code, 2 runs (2 to 12 atoms): 9 to 10 s each on 16 vCPUs (AMD EPYC, Intel Xeon).", "HSE06 band edges of a bulk crystal in our DFT code, 2 runs (2 to 12 atoms): 9 to 11 s each on 16 vCPUs (AMD EPYC).", "r²SCAN+rVV10 relaxation of a slab in our DFT code, 3 runs (12 to 54 atoms): 17 to 268 s each on 16 vCPUs (AMD EPYC).", "r²SCAN+rVV10 single point of a slab in our DFT code, 3 runs (12 to 54 atoms): 7 to 46 s each on 16 vCPUs (AMD EPYC)."]}